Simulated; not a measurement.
{"reaction": "MoH2F4 + AlH3 → MoH3F3 + AlH2F", "what": "Exchange of ligands in the gas: F on Mo changes places with H on the Al of AlH3.", "about": "One reaction of two uncharged molecules in the gas. The first is a precursor for atomic layer or chemical vapour deposition, a fragment of one or the product of its earlier exchanges, and the other a co-reactant, etchant, by-product or radical that it may meet. Such reactions run where doses overlap, and are only analogues of those on a surface. The reaction was listed by rule, so the same pair may react faster in another way, and its molecules may never have been made. Each is taken as a monomer, though some, such as BH3 and many of Al's, dimerise. Formulas show which atoms are joined, and no multiple bonds.", "method": {"program": "PySCF 2.15.1, in Gaussian basis sets with density fitting. Elements beyond Kr have scalar-relativistic core potentials, and lighter ones no relativity.", "search": "The learned potential OrbMol-v2 searched each molecule's shapes, conformers and spins. It sought the path from random guesses with the bonds half made, and by drawing the free molecules together, and followed each saddle down on both sides. Isomers of one complex are taken to interconvert freely.", "structures": "The lowest few forms of each molecule and the lowest path's saddles were relaxed in ωB97X-D3(BJ), in def2-TZVP with def2-SVP on C and H. So were that path's intermediates, and the reactants' complex and the deepest one where the potential binds them by over 34 kJ/mol, in one whole spin. That functional also gave the harmonic vibrations (by finite differences), the dipoles, the Mayer bond orders and the Hirshfeld charges, whose free atoms are spherical, spin-restricted Hartree–Fock ones."}, "no_result": "No minimum was found in which MoH3F3 stays as it's written. In ωB97X-D3(BJ) the lowest of its 3 starts relaxed to a form in which a new H–H bond has formed. So no path was sought.", "run_times": ["search over shapes, conformers and spins, with the learned potential OrbMol-v2, 4 runs (4 to 7 atoms): 10 to 19 s each on 4 vCPUs (AMD EPYC, Intel Xeon).", "ωB97X-D3(BJ) relaxations and vibrations, and single points in four functionals, in PySCF, 3 runs (7 atoms): 213 to 799 s each on 8 vCPUs (AMD EPYC).", "search for forms with the ligands in other places, with the learned potential OrbMol-v2 (7 atoms): 39 s on 4 vCPUs (AMD EPYC).", "ωB97X-D3(BJ) relaxations and vibrations, and single points in four functionals, in PySCF, 2 runs (4 atoms): 15 to 22 s each on 4 vCPUs (AMD EPYC)."]}